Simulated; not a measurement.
{"material": "P-4m2 AlInP₂(112) [zincblende (110)] on Fd-3m MgAl₂O₄(110)", "family": "junctions of semiconductors and insulators", "design": {"substrate": "MgAl2O4", "film": "AlInP2", "fit": 1}, "method": "One abrupt interface between two stoichiometric slabs in vacuum, at 0 K, with the film strained to the substrate. Indices are on the axes of each space group's standard setting. Each crystal was relaxed beforehand in r²SCAN+rVV10 in VASP. The learned potential PET-MAD ranked its faces and endings, and with D3 chose the arrangement, and but for magnetic metals and some other magnets set the film's thinning and inner displacements and each slab's far face, which DFT holds as they are. r²SCAN+rVV10 in our DFT code (PAW, 480 eV, dipole correction) relaxed up to 6 Å on each side of the interface, and the same atoms of each slab alone, for up to three pairs of endings. The values are those of the pair with the highest work of separation less the cost of its two cuts, which is the potential's less what the bare slabs gain in DFT. Band edges are those of the unstrained bulk crystals in HSE06, plus any spin–orbit shift from r²SCAN in VASP, lined up by the atoms' potentials in each slab's middle, and followed to the interface along any field there.", "check_against_measurements": {"summary": "The valence offsets were compared with published measurements on 103 pairs, whatever face was measured, and the conduction offsets on 40, many of them derived from measured gaps. They were 0.91 and 0.93 eV off (root mean square). Half of the valence offsets were within 0.38 eV, but 19 missed by over 1 eV, and the worst by 3.9 eV. Sorted afterwards, those with a face that is said to be made neutral by a partly filled plane, or with a warning of a field, did no better than predicting no change, and those with a gap of over 6 eV were about 1.2 eV off. The work and the dipole are unchecked. About a fifth of the library was added after this comparison: most of its magnets, ordered alloys and semimetals, every crystal of over 24 atoms, and those with Pr, Nd or a noble gas.", "properties": {"valence offset": {"bar": "missed, with a mean error in a change of 0.92 eV, against a bar of 0.35 and 1.76 for predicting no change", "least_change_taken_as_resolved": "0.95 eV"}, "conduction offset": {"bar": "missed, with a mean error in a change of 0.70 eV, against a bar of 0.35 and 1.42 for predicting no change", "least_change_taken_as_resolved": "0.95 eV"}}}, "known_limit": "Our DFT code often warns that a k-mesh, which is shifted off Γ, lacks the crystal's symmetry. For 107 bulk crystals with that warning, the HSE06 gaps were within 0.1 eV of VASP's. Its effect on the slabs is untested.", "warnings": ["AlInP₂ is a small ordered cell, which stands for a crystal whose mixed atoms are usually disordered. Its gap and band edges may differ from a random one's by a few tenths of an eV.", "Nothing tests how far the two crystals would react in time, or whether this interface could be grown. Other faces, endings or oxygen contents can give very different values."], "caution": "Some of these results are doubtful; see the notes after them.", "substrate": {"formula": "MgAl2O4", "space_group": "Fd-3m", "lattice_lengths_A": [8.062, 8.062, 8.062], "face": "(110)", "cells_in_the_ending": 1, "outer_planes_before_relaxing": "AlO, O at 0.3 Å, Mg₂Al₂O₄ at 1.6 Å, Al₂O₂ at 2.9 Å (the cut goes through a plane of Al₂O₂, and leaves it partly filled, with AlO)", "on_the_relaxed_bare_face": "each element's outermost atom lies at a depth of 0.0 Å for O, 0.3 Å for Al and 1.2 Å for Mg", "hse06_gap_eV": 7.27, "r2scan_rvv10_gap_without_spin_orbit_coupling_eV": 6.22, "spin_orbit_coupling_included": false, "bare_ionisation_energy_eV": 8.0, "bare_electron_affinity_eV": 0.73}, "film": {"formula": "AlInP2", "space_group": "P-4m2", "lattice_lengths_A": [4.0, 4.0, 5.688], "face": "(112)", "cells_in_the_ending": 1, "outer_planes_before_relaxing": "AlInP₂, AlInP₂ at 2.1 Å", "on_the_relaxed_bare_face": "each element's outermost atom lies at a depth of 0.0 Å for P, 0.7 Å for In and 0.7 Å for Al", "note": "The lattice lengths are the unstrained crystal's, and the bare levels the strained film's.", "hse06_gap_eV": 2.19, "r2scan_rvv10_gap_without_spin_orbit_coupling_eV": 1.84, "spin_orbit_coupling_included": true, "bare_ionisation_energy_eV": 5.86, "bare_electron_affinity_eV": 3.68}, "fit": "1 cell of AlInP₂(112) on 1 of MgAl₂O₄(110), with [1-10] along [1-10], in 46.0 Å² and 134 atoms; the film is strained by +0.8% and +0.5% in the plane and −0.4% along its normal", "values": {"valence_offset_eV": 3.3, "conduction_offset_eV": -1.78, "work_of_separation_J_per_m2": 1.45, "shortest_distance_across_A": 1.8, "interface_dipole_eV": 1.16, "alignment": "straddling (type I), with the lower conduction edge in AlInP₂ and the higher valence edge in AlInP₂"}, "standard_errors": {}, "definitions": {"valence_offset_eV": "The film's valence edge less the substrate's.", "conduction_offset_eV": "The film's conduction edge less the substrate's.", "work_of_separation_J_per_m2": "The energy to part the interface into two relaxed slabs, with the film still strained.", "shortest_distance_across_A": "The shortest distance between an atom of the substrate and one of the film.", "interface_dipole_eV": "How far joining raises the film's levels against the substrate's, from where a common vacuum level puts them."}, "search": ["the learned potential PET-MAD, with D3's dispersion, relaxed 32 placings, and has a work of separation of 1.44 J/m² for this one", "MgAl₂O₄ ends, before relaxing and in one cell of its face, in AlO, O at 0.3 Å, Mg₂Al₂O₄ at 1.6 Å, Al₂O₂ at 2.9 Å (the cut goes through a plane of Al₂O₂, and leaves it partly filled, with AlO)", "AlInP₂ ends, before relaxing and in one cell of its face, in AlInP₂, AlInP₂ at 2.1 Å", "AlInP₂'s indices are on its ordered cell's axes, and its (112) is the (110) face of its parent zincblende"], "other_endings": [], "bonding": "shortest distance across 1.80 Å (Al–O, the film's atom first); contacts within 1.17 times their covalent radii and 0.7 Å of both atoms' shortest: Al–O 2.2 per nm² at 1.80 Å, In–O 2.2 per nm² at 2.29 Å, P–Al 2.2 per nm² at 2.66 Å", "structure": {"cell_A": [[5.7, 0.0, 0.0], [0.0, 8.062, 0.0], [0.0, 0.0, 51.2]], "symbols": "O Al O Mg Mg Al Al O O O O O O Al Al O O Mg Mg Al Al O O O O O O Al Al O O Mg Mg Al Al O O O O O O Al Al O O Mg Mg Al Al O O O O O O Al Al O O Mg Mg Al Al O O O O O O Al Al O O Mg Mg Al Al O O O O O O Al Al O O Mg Mg Al Al O O O O O Al O P In Al P P In Al P P In Al P P In Al P P In Al P P In Al P P In Al P P In Al P P In Al P", "substrate_atoms": 98, "positions_from_the_learned_potential_A": [[3.7, 4.55, 6.77], [3.01, 3.0, 7.11], [2.93, 1.2, 6.98], [2.95, 5.98, 7.97], [5.48, 4.13, 8.02], [1.57, 0.89, 8.25], [4.17, 0.88, 8.39], [4.21, 2.74, 8.44], [4.38, 7.2, 8.29], [1.48, 2.97, 8.04], [1.4, 7.17, 8.18], [2.78, 1.15, 9.6], [0.07, 0.91, 9.31], [0.06, 6.99, 9.46], [2.87, 3.04, 9.74], [2.86, 4.9, 9.72], [0.0, 5.12, 9.69], [0.01, 1.99, 10.98], [2.85, 7.97, 11.08], [4.29, 5.06, 11.01], [1.42, 5.05, 11.0], [1.26, 6.92, 11.01], [1.56, 3.14, 11.03], [4.46, 6.94, 11.03], [4.14, 3.13, 11.09], [5.7, 5.15, 12.29], [2.85, 4.93, 12.29], [2.85, 3.02, 12.44], [5.7, 7.05, 12.44], [0.0, 0.9, 12.59], [2.85, 1.12, 12.59], [2.85, 6.05, 13.87], [5.7, 4.03, 13.87], [1.43, 1.01, 13.87], [4.28, 1.01, 13.87], [4.12, 2.91, 13.87], [4.43, 7.16, 13.87], [1.58, 2.91, 13.87], [1.27, 7.16, 13.87], [2.85, 1.12, 15.14], [5.7, 0.9, 15.14], [0.0, 7.05, 15.29], [2.85, 3.02, 15.29], [2.85, 4.93, 15.45], [5.7, 5.15, 15.45], [5.7, 2.02, 16.72], [2.85, 0.0, 16.72], [4.28, 5.04, 16.72], [1.43, 5.04, 16.72], [1.27, 6.95, 16.72], [1.58, 3.13, 16.72], [4.43, 6.95, 16.72], [4.12, 3.13, 16.72], [0.0, 5.15, 17.99], [2.85, 4.93, 17.99], [2.85, 3.02, 18.14], [0.0, 7.05, 18.14], [5.7, 0.9, 18.3], [2.85, 1.12, 18.3], [2.85, 6.05, 19.57], [0.0, 4.03, 19.57], [1.43, 1.01, 19.57], [4.28, 1.01, 19.57], [4.12, 2.91, 19.57], [4.43, 7.16, 19.57], [1.58, 2.91, 19.57], [1.27, 7.16, 19.57], [2.85, 1.12, 20.84], [0.0, 0.9, 20.84], [0.0, 7.05, 20.99], [2.85, 3.02, 20.99], [2.85, 4.93, 21.15], [0.0, 5.15, 21.15], [5.7, 2.03, 22.41], [2.85, 7.97, 22.35], [4.28, 5.05, 22.42], [1.42, 5.05, 22.43], [1.25, 6.93, 22.41], [1.57, 3.15, 22.38], [4.45, 6.93, 22.42], [4.13, 3.15, 22.4], [5.69, 5.1, 23.77], [2.85, 4.93, 23.71], [2.85, 3.07, 23.74], [5.69, 6.99, 23.94], [5.67, 0.97, 24.07], [2.86, 1.17, 23.82], [2.85, 6.06, 25.36], [5.66, 4.0, 25.43], [1.52, 0.93, 25.01], [4.15, 0.93, 25.09], [4.11, 2.84, 25.26], [4.34, 7.24, 25.16], [1.53, 2.86, 25.1], [1.37, 7.24, 25.11], [2.79, 1.12, 26.45], [2.71, 2.99, 26.46], [2.85, 4.72, 26.84], [0.58, 6.65, 44.43], [1.66, 0.74, 43.76], [1.63, 4.71, 43.71], [0.38, 2.83, 44.27], [3.47, 4.65, 42.25], [4.89, 6.75, 42.27], [4.89, 2.74, 42.22], [3.49, 0.81, 42.06], [0.62, 2.64, 40.28], [2.02, 4.76, 40.14], [2.04, 0.71, 40.15], [0.6, 6.87, 40.11], [3.48, 0.63, 38.26], [4.89, 2.74, 38.18], [4.91, 6.78, 38.18], [3.49, 4.86, 38.09], [0.63, 6.69, 36.26], [2.04, 0.74, 36.18], [2.06, 4.77, 36.18], [0.64, 2.86, 36.09], [3.48, 4.68, 34.27], [4.89, 6.8, 34.18], [4.91, 2.77, 34.18], [3.49, 0.85, 34.1], [0.62, 2.67, 32.27], [2.01, 4.79, 32.21], [2.07, 0.76, 32.18], [0.63, 6.92, 32.1], [3.49, 0.66, 30.26], [4.88, 2.8, 30.17], [4.93, 6.79, 30.16], [3.49, 4.91, 30.17], [0.35, 6.63, 28.12], [1.76, 0.59, 28.42], [1.94, 4.94, 28.38], [0.63, 2.92, 28.07]], "relaxed_positions_A": [[3.7, 4.55, 6.77], [3.01, 3.0, 7.11], [2.93, 1.2, 6.98], [2.95, 5.98, 7.97], [5.48, 4.13, 8.02], [1.57, 0.89, 8.25], [4.17, 0.88, 8.39], [4.21, 2.74, 8.44], [4.38, 7.2, 8.29], [1.48, 2.97, 8.04], [1.4, 7.17, 8.18], [2.78, 1.15, 9.6], [0.07, 0.91, 9.31], [0.06, 6.99, 9.46], [2.87, 3.04, 9.74], [2.86, 4.9, 9.72], [0.0, 5.12, 9.69], [0.01, 1.99, 10.98], [2.85, 7.97, 11.08], [4.29, 5.06, 11.01], [1.42, 5.05, 11.0], [1.26, 6.92, 11.01], [1.56, 3.14, 11.03], [4.46, 6.94, 11.03], [4.14, 3.13, 11.09], [5.7, 5.15, 12.29], [2.85, 4.93, 12.29], [2.85, 3.02, 12.44], [5.7, 7.05, 12.44], [0.0, 0.9, 12.59], [2.85, 1.12, 12.59], [2.85, 6.05, 13.87], [5.7, 4.03, 13.87], [1.43, 1.01, 13.87], [4.28, 1.01, 13.87], [4.12, 2.91, 13.87], [4.43, 7.16, 13.87], [1.58, 2.91, 13.87], [1.27, 7.16, 13.87], [2.85, 1.12, 15.14], [5.7, 0.9, 15.14], [0.0, 7.05, 15.29], [2.85, 3.02, 15.29], [2.85, 4.93, 15.45], [5.7, 5.15, 15.45], [5.7, 2.02, 16.72], [2.85, 0.0, 16.72], [4.28, 5.04, 16.72], [1.43, 5.04, 16.72], [1.27, 6.95, 16.72], [1.58, 3.13, 16.72], [4.43, 6.95, 16.72], [4.12, 3.13, 16.72], [0.0, 5.15, 17.99], [2.85, 4.93, 17.99], [2.85, 3.02, 18.14], [0.0, 7.05, 18.14], [5.7, 0.9, 18.3], [2.85, 1.12, 18.3], [2.85, 6.05, 19.57], [0.0, 4.03, 19.57], [1.43, 1.01, 19.57], [4.28, 1.01, 19.57], [4.12, 2.91, 19.57], [4.43, 7.16, 19.57], [1.58, 2.91, 19.57], [1.27, 7.16, 19.57], [2.85, 1.12, 20.84], [0.0, 0.9, 20.84], [0.0, 7.05, 20.99], [2.85, 3.02, 20.99], [2.85, 4.93, 21.15], [0.0, 5.15, 21.15], [5.7, 2.02, 22.42], [2.85, 7.98, 22.36], [4.28, 5.05, 22.43], [1.42, 5.05, 22.43], [1.25, 6.93, 22.41], [1.57, 3.15, 22.38], [4.45, 6.93, 22.42], [4.13, 3.15, 22.4], [5.69, 5.1, 23.77], [2.85, 4.93, 23.72], [2.85, 3.06, 23.75], [5.69, 6.99, 23.95], [5.68, 0.97, 24.08], [2.86, 1.17, 23.83], [2.86, 6.06, 25.39], [5.66, 3.99, 25.44], [1.52, 0.93, 25.03], [4.15, 0.92, 25.11], [4.1, 2.85, 25.25], [4.34, 7.23, 25.16], [1.53, 2.86, 25.11], [1.37, 7.23, 25.11], [2.8, 1.13, 26.47], [2.72, 2.98, 26.46], [2.84, 4.7, 26.86], [0.57, 6.65, 44.47], [1.65, 0.74, 43.8], [1.63, 4.7, 43.75], [0.38, 2.83, 44.32], [3.46, 4.65, 42.29], [4.89, 6.75, 42.31], [4.89, 2.73, 42.27], [3.49, 0.8, 42.1], [0.61, 2.64, 40.32], [2.01, 4.76, 40.19], [2.04, 0.71, 40.19], [0.59, 6.86, 40.16], [3.48, 0.63, 38.3], [4.88, 2.74, 38.22], [4.9, 6.77, 38.22], [3.48, 4.86, 38.14], [0.63, 6.68, 36.31], [2.03, 0.74, 36.22], [2.05, 4.77, 36.22], [0.63, 2.85, 36.14], [3.48, 4.68, 34.31], [4.88, 6.79, 34.22], [4.9, 2.76, 34.22], [3.48, 0.85, 34.14], [0.61, 2.66, 32.3], [2.02, 4.78, 32.25], [2.06, 0.76, 32.22], [0.63, 6.91, 32.14], [3.48, 0.65, 30.29], [4.88, 2.79, 30.2], [4.93, 6.78, 30.19], [3.47, 4.9, 30.19], [0.34, 6.63, 28.13], [1.76, 0.59, 28.44], [1.93, 4.93, 28.39], [0.61, 2.91, 28.07]], "largest_force_eV_per_A": 0.041}, "notes_on_the_results": {"warnings": ["MgAl₂O₄'s bare levels, and so the dipole, are those of its partly filled plane, and may be far from a real surface's. So may the line-up, where the crystals hardly bond."]}, "run_times": ["structure search with the learned potential PET-MAD and D3 (134 atoms): 281 s on 16 vCPUs (Intel Xeon).", "r²SCAN+rVV10 potentials and edges of a bulk crystal in our DFT code, 2 runs (4 to 14 atoms): 4 to 5 s each on 16 vCPUs (AMD EPYC).", "HSE06 band edges of a bulk crystal in our DFT code, 2 runs (4 to 14 atoms): 7 to 11 s each on 16 vCPUs (AMD EPYC, Intel Xeon).", "r²SCAN+rVV10 relaxation of a slab in our DFT code, 3 runs (36 to 134 atoms): 63 to 209 s each on 16 vCPUs (AMD EPYC, Intel Xeon).", "r²SCAN+rVV10 single point of a slab in our DFT code, 3 runs (36 to 134 atoms): 28 to 150 s each on 16 vCPUs (AMD EPYC, Intel Xeon)."]}